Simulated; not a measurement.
{"material": "Cmcm CaSO₄(100) on P3₁21 Te(10-10)", "family": "junctions of semiconductors and insulators", "design": {"substrate": "Te", "film": "CaSO4", "fit": 1}, "method": "One abrupt interface between two stoichiometric slabs in vacuum, at 0 K, with the film strained to the substrate. Indices are on the axes of each space group's standard setting. Each crystal was relaxed beforehand in r²SCAN+rVV10 in VASP. The learned potential PET-MAD ranked its faces and endings, and with D3 chose the arrangement, and but for magnetic metals and some other magnets set the film's thinning and inner displacements and each slab's far face, which DFT holds as they are. r²SCAN+rVV10 in our DFT code (PAW, 480 eV, dipole correction) relaxed up to 6 Å on each side of the interface, and the same atoms of each slab alone, for up to three pairs of endings. The values are those of the pair with the highest work of separation less the cost of its two cuts, which is the potential's less what the bare slabs gain in DFT. Band edges are those of the unstrained bulk crystals in HSE06, plus any spin–orbit shift from r²SCAN in VASP, lined up by the atoms' potentials in each slab's middle, and followed to the interface along any field there.", "check_against_measurements": {"summary": "The valence offsets were compared with published measurements on 103 pairs, whatever face was measured, and the conduction offsets on 40, many of them derived from measured gaps. They were 0.91 and 0.93 eV off (root mean square). Half of the valence offsets were within 0.38 eV, but 19 missed by over 1 eV, and the worst by 3.9 eV. Sorted afterwards, those with a face that is said to be made neutral by a partly filled plane, or with a warning of a field, did no better than predicting no change, and those with a gap of over 6 eV were about 1.2 eV off. The work and the dipole are unchecked. About a fifth of the library was added after this comparison: most of its magnets, ordered alloys and semimetals, every crystal of over 24 atoms, and those with Pr, Nd or a noble gas.", "properties": {"valence offset": {"bar": "missed, with a mean error in a change of 0.92 eV, against a bar of 0.35 and 1.76 for predicting no change", "least_change_taken_as_resolved": "0.95 eV"}, "conduction offset": {"bar": "missed, with a mean error in a change of 0.70 eV, against a bar of 0.35 and 1.42 for predicting no change", "least_change_taken_as_resolved": "0.95 eV"}}}, "warnings": ["Nothing tests how far the two crystals would react in time, or whether this interface could be grown. Other faces, endings or oxygen contents can give very different values."], "substrate": {"formula": "Te", "space_group": "P3_121", "lattice_lengths_A": [4.467, 4.467, 5.95], "face": "(10-10)", "cells_in_the_ending": 1, "outer_planes_before_relaxing": "Te, Te at 1.0 Å, Te at 2.1 Å", "hse06_gap_eV": 0.41, "r2scan_rvv10_gap_without_spin_orbit_coupling_eV": 0.34, "spin_orbit_coupling_included": true, "bare_ionisation_energy_eV": 4.7, "bare_electron_affinity_eV": 4.29}, "film": {"formula": "CaSO4", "space_group": "Cmcm", "lattice_lengths_A": [6.945, 6.18, 6.971], "face": "(100)", "cells_in_the_ending": 1, "outer_planes_before_relaxing": "O₂, Ca₂S₂O₄ at 1.2 Å, O₂ at 2.4 Å", "on_the_relaxed_bare_face": "each element's outermost atom lies at a depth of 0.0 Å for O, 1.1 Å for S and 1.3 Å for Ca", "note": "The lattice lengths are the unstrained crystal's, and the bare levels the strained film's.", "hse06_gap_eV": 8.22, "r2scan_rvv10_gap_without_spin_orbit_coupling_eV": 6.95, "spin_orbit_coupling_included": false, "bare_ionisation_energy_eV": 9.03, "bare_electron_affinity_eV": 0.81}, "fit": "2 cells of CaSO₄(100) on 3 of Te(10-10), with [010] along [0001], in 79.7 Å² and 198 atoms; the film is strained by −3.7% and −3.9% in the plane and +1.8% along its normal", "values": {"valence_offset_eV": -3.9, "conduction_offset_eV": 3.91, "work_of_separation_J_per_m2": 0.27, "shortest_distance_across_A": 3.4, "interface_dipole_eV": 0.43, "alignment": "straddling (type I), with the lower conduction edge in Te and the higher valence edge in Te"}, "standard_errors": {}, "definitions": {"valence_offset_eV": "The film's valence edge less the substrate's.", "conduction_offset_eV": "The film's conduction edge less the substrate's.", "work_of_separation_J_per_m2": "The energy to part the interface into two relaxed slabs, with the film still strained.", "shortest_distance_across_A": "The shortest distance between an atom of the substrate and one of the film.", "interface_dipole_eV": "How far joining raises the film's levels against the substrate's, from where a common vacuum level puts them."}, "search": ["the learned potential PET-MAD, with D3's dispersion, relaxed 32 placings, and has a work of separation of 0.29 J/m² for this one", "Te ends, before relaxing and in one cell of its face, in Te, Te at 1.0 Å, Te at 2.1 Å", "CaSO₄ ends, before relaxing and in one cell of its face, in O₂, Ca₂S₂O₄ at 1.2 Å, O₂ at 2.4 Å"], "other_endings": [], "bonding": "shortest distance across 3.40 Å (O–Te, the film's atom first); contacts within 1.17 times their covalent radii and 0.7 Å of both atoms' shortest: Ca–Te 1.3 per nm² at 3.63 Å", "structure": {"cell_A": [[0.0, 5.95, 0.0], [-13.4, 0.0, 0.0], [0.0, 0.0, 57.6]], "symbols": "Te Te Te Te Te Te Te Te Te Te Te Te Te Te Te Te Te Te Te Te Te Te Te Te Te Te Te Te Te Te Te Te Te Te Te Te Te Te Te Te Te Te Te Te Te Te Te Te Te Te Te Te Te Te O O Ca Ca S S O O O O O O O O Ca Ca S S O O O O O O O O Ca Ca S S O O O O O O O O Ca Ca S S O O O O O O O O Ca Ca S S O O O O O O O O Ca Ca S S O O O O O O O O Ca Ca S S O O O O O O O O Ca Ca S S O O O O O O O O Ca Ca S S O O O O O O O O Ca Ca S S O O O O O O O O Ca Ca S S O O O O O O O O Ca Ca S S O O O O O O", "substrate_atoms": 54, "positions_from_the_learned_potential_A": [[-6.18, 5.84, 6.97], [-7.86, 1.9, 7.89], [-6.12, 3.88, 9.0], [-8.36, 5.94, 10.89], [-5.65, 1.98, 11.91], [-8.34, 3.97, 12.93], [-6.11, 0.0, 14.75], [-7.88, 1.98, 15.78], [-6.11, 3.97, 16.8], [-8.34, 0.0, 18.62], [-5.65, 1.98, 19.64], [-8.34, 3.97, 20.67], [-6.11, 0.0, 22.49], [-7.88, 1.98, 23.51], [-6.12, 3.98, 24.54], [-8.38, 0.08, 26.33], [-5.75, 2.03, 27.42], [-8.42, 4.03, 28.32], [-1.72, 5.84, 6.97], [-3.4, 1.9, 7.89], [-1.65, 3.88, 9.0], [-3.89, 5.94, 10.89], [-1.18, 1.98, 11.91], [-3.87, 3.97, 12.93], [-1.64, 0.0, 14.75], [-3.42, 1.98, 15.78], [-1.64, 3.97, 16.8], [-3.87, 0.0, 18.62], [-1.18, 1.98, 19.64], [-3.87, 3.97, 20.67], [-1.64, 0.0, 22.49], [-3.42, 1.98, 23.51], [-1.64, 3.97, 24.55], [-3.97, 0.08, 26.35], [-1.37, 2.04, 27.41], [-3.99, 4.0, 28.32], [-10.65, 5.84, 6.97], [-12.33, 1.9, 7.89], [-10.58, 3.88, 9.0], [-12.83, 5.94, 10.89], [-10.12, 1.98, 11.91], [-12.81, 3.97, 12.93], [-10.57, 0.0, 14.75], [-12.35, 1.98, 15.78], [-10.57, 3.97, 16.8], [-12.81, 0.0, 18.62], [-10.12, 1.98, 19.64], [-12.81, 3.97, 20.67], [-10.57, 0.0, 22.49], [-12.35, 1.98, 23.51], [-10.58, 3.97, 24.53], [-12.93, 0.07, 26.46], [-10.13, 2.03, 27.41], [-13.05, 4.02, 28.41], [-10.75, 4.13, 50.63], [-7.42, 3.86, 50.63], [-7.41, 1.88, 49.32], [-10.76, 0.16, 49.31], [-7.41, 4.81, 49.54], [-10.76, 3.17, 49.54], [-9.6, 2.25, 49.58], [-8.57, 5.74, 49.58], [-6.25, 5.74, 49.6], [-11.92, 2.25, 49.59], [-7.4, 4.07, 48.24], [-10.77, 3.92, 48.24], [-10.77, 1.07, 47.1], [-7.39, 0.97, 47.1], [-7.41, 4.8, 45.93], [-10.75, 3.19, 45.93], [-7.4, 1.84, 45.9], [-10.76, 0.21, 45.9], [-9.59, 5.27, 45.92], [-8.58, 2.73, 45.92], [-6.23, 2.73, 45.9], [-11.93, 5.26, 45.9], [-7.41, 0.99, 44.7], [-10.75, 1.05, 44.7], [-10.74, 4.03, 43.56], [-7.41, 3.97, 43.56], [-7.41, 1.84, 42.36], [-10.75, 0.2, 42.36], [-7.41, 4.82, 42.36], [-10.75, 3.17, 42.36], [-9.59, 2.28, 42.36], [-8.57, 5.71, 42.36], [-6.24, 5.72, 42.36], [-11.92, 2.27, 42.36], [-7.41, 3.96, 41.17], [-10.75, 4.03, 41.17], [-10.74, 1.05, 40.02], [-7.41, 0.99, 40.02], [-7.41, 4.81, 38.82], [-10.75, 3.18, 38.83], [-7.41, 1.85, 38.82], [-10.75, 0.2, 38.83], [-9.59, 5.26, 38.82], [-8.57, 2.73, 38.83], [-6.24, 2.75, 38.82], [-11.92, 5.25, 38.83], [-7.41, 0.99, 37.63], [-10.75, 1.05, 37.63], [-10.74, 4.03, 36.48], [-7.41, 3.97, 36.48], [-7.4, 1.81, 35.28], [-10.76, 0.21, 35.31], [-7.4, 4.8, 35.28], [-10.75, 3.18, 35.29], [-9.58, 2.29, 35.27], [-8.57, 5.69, 35.24], [-6.23, 5.69, 35.26], [-11.93, 2.29, 35.28], [-7.39, 3.93, 34.09], [-10.76, 4.04, 34.1], [-10.76, 0.94, 32.98], [-7.36, 1.11, 32.89], [-7.41, 4.84, 31.88], [-10.75, 3.12, 31.93], [-7.4, 1.83, 31.59], [-10.76, 0.19, 31.7], [-9.59, 5.23, 31.65], [-8.57, 2.75, 31.57], [-6.25, 2.76, 31.48], [-11.91, 5.21, 31.65], [-7.44, 0.87, 30.5], [-10.77, 1.14, 30.6], [-4.05, 4.13, 50.63], [-0.72, 3.86, 50.63], [-0.71, 1.88, 49.32], [-4.06, 0.16, 49.31], [-0.71, 4.81, 49.54], [-4.06, 3.17, 49.54], [-2.9, 2.25, 49.58], [-1.87, 5.74, 49.58], [-12.95, 5.74, 49.6], [-5.22, 2.25, 49.59], [-0.7, 4.07, 48.24], [-4.07, 3.92, 48.24], [-4.07, 1.07, 47.1], [-0.69, 0.97, 47.1], [-0.71, 4.8, 45.93], [-4.06, 3.19, 45.93], [-0.7, 1.84, 45.9], [-4.06, 0.21, 45.9], [-2.89, 5.27, 45.92], [-1.88, 2.73, 45.92], [-12.93, 2.73, 45.9], [-5.23, 5.26, 45.9], [-0.71, 0.99, 44.7], [-4.05, 1.05, 44.7], [-4.04, 4.03, 43.56], [-0.71, 3.97, 43.56], [-0.71, 1.84, 42.36], [-4.05, 0.2, 42.36], [-0.71, 4.82, 42.36], [-4.05, 3.17, 42.36], [-2.89, 2.28, 42.36], [-1.87, 5.71, 42.36], [-12.94, 5.72, 42.36], [-5.22, 2.27, 42.36], [-0.71, 3.96, 41.17], [-4.05, 4.03, 41.17], [-4.04, 1.05, 40.02], [-0.71, 0.99, 40.02], [-0.71, 4.81, 38.82], [-4.05, 3.18, 38.83], [-0.71, 1.85, 38.82], [-4.05, 0.2, 38.83], [-2.89, 5.26, 38.82], [-1.87, 2.73, 38.83], [-12.94, 2.75, 38.82], [-5.22, 5.25, 38.83], [-0.71, 0.99, 37.63], [-4.05, 1.05, 37.63], [-4.04, 4.03, 36.48], [-0.71, 3.97, 36.48], [-0.71, 1.82, 35.29], [-4.05, 0.22, 35.29], [-0.71, 4.8, 35.28], [-4.05, 3.19, 35.28], [-2.89, 2.29, 35.26], [-1.88, 5.7, 35.26], [-12.94, 5.69, 35.26], [-5.23, 2.3, 35.27], [-0.72, 3.94, 34.09], [-4.06, 4.05, 34.09], [-4.05, 0.96, 32.92], [-0.76, 1.09, 32.94], [-0.71, 4.84, 31.88], [-4.06, 3.14, 31.89], [-0.71, 1.83, 31.65], [-4.05, 0.2, 31.64], [-2.9, 5.23, 31.6], [-1.86, 2.75, 31.54], [-12.94, 2.75, 31.65], [-5.22, 5.24, 31.61], [-0.65, 0.87, 30.56], [-4.05, 1.14, 30.53]], "relaxed_positions_A": [[-6.18, 5.84, 6.97], [-7.86, 1.9, 7.89], [-6.12, 3.88, 9.0], [-8.36, 5.94, 10.89], [-5.65, 1.98, 11.91], [-8.34, 3.97, 12.93], [-6.11, 0.0, 14.75], [-7.88, 1.98, 15.78], [-6.11, 3.97, 16.8], [-8.34, 0.0, 18.62], [-5.65, 1.98, 19.64], [-8.34, 3.97, 20.67], [-6.11, 0.0, 22.49], [-7.88, 1.98, 23.51], [-6.11, 3.96, 24.54], [-8.34, 0.06, 26.31], [-5.69, 2.0, 27.37], [-8.41, 4.02, 28.3], [-1.72, 5.84, 6.97], [-3.4, 1.9, 7.89], [-1.65, 3.88, 9.0], [-3.89, 5.94, 10.89], [-1.18, 1.98, 11.91], [-3.87, 3.97, 12.93], [-1.64, 0.0, 14.75], [-3.42, 1.98, 15.78], [-1.64, 3.97, 16.8], [-3.87, 0.0, 18.62], [-1.18, 1.98, 19.64], [-3.87, 3.97, 20.67], [-1.64, 0.0, 22.49], [-3.42, 1.98, 23.51], [-1.63, 3.97, 24.53], [-3.9, 0.06, 26.32], [-1.27, 2.01, 27.36], [-3.94, 3.97, 28.29], [-10.65, 5.84, 6.97], [-12.33, 1.9, 7.89], [-10.58, 3.88, 9.0], [-12.83, 5.94, 10.89], [-10.12, 1.98, 11.91], [-12.81, 3.97, 12.93], [-10.57, 0.0, 14.75], [-12.35, 1.98, 15.78], [-10.57, 3.97, 16.8], [-12.81, 0.0, 18.62], [-10.12, 1.98, 19.64], [-12.81, 3.97, 20.67], [-10.57, 0.0, 22.49], [-12.35, 1.98, 23.51], [-10.57, 3.96, 24.53], [-12.85, 0.06, 26.4], [-10.11, 2.01, 27.37], [-12.98, 4.01, 28.38], [-10.76, 4.14, 50.61], [-7.42, 3.86, 50.61], [-7.41, 1.89, 49.3], [-10.77, 0.16, 49.3], [-7.41, 4.82, 49.52], [-10.77, 3.18, 49.52], [-9.61, 2.26, 49.56], [-8.58, 5.74, 49.56], [-6.26, 5.75, 49.58], [-11.92, 2.26, 49.58], [-7.4, 4.08, 48.23], [-10.77, 3.92, 48.23], [-10.77, 1.07, 47.08], [-7.4, 0.98, 47.08], [-7.41, 4.81, 45.91], [-10.76, 3.2, 45.91], [-7.41, 1.84, 45.88], [-10.76, 0.21, 45.88], [-9.59, 5.27, 45.91], [-8.58, 2.73, 45.91], [-6.24, 2.73, 45.88], [-11.93, 5.27, 45.88], [-7.42, 1.0, 44.68], [-10.75, 1.06, 44.69], [-10.75, 4.03, 43.54], [-7.42, 3.97, 43.54], [-7.41, 1.85, 42.34], [-10.75, 0.21, 42.34], [-7.41, 4.83, 42.34], [-10.76, 3.18, 42.34], [-9.59, 2.29, 42.34], [-8.58, 5.71, 42.34], [-6.24, 5.73, 42.34], [-11.93, 2.28, 42.35], [-7.42, 3.97, 41.15], [-10.75, 4.03, 41.15], [-10.75, 1.06, 40.0], [-7.42, 1.0, 40.0], [-7.41, 4.82, 38.81], [-10.75, 3.19, 38.81], [-7.41, 1.85, 38.81], [-10.76, 0.2, 38.81], [-9.59, 5.27, 38.81], [-8.58, 2.74, 38.81], [-6.24, 2.75, 38.81], [-11.93, 5.25, 38.81], [-7.42, 1.0, 37.61], [-10.75, 1.06, 37.61], [-10.75, 4.03, 36.47], [-7.42, 3.97, 36.47], [-7.41, 1.83, 35.24], [-10.76, 0.21, 35.27], [-7.41, 4.82, 35.27], [-10.75, 3.17, 35.28], [-9.59, 2.28, 35.27], [-8.57, 5.71, 35.24], [-6.24, 5.71, 35.26], [-11.93, 2.29, 35.28], [-7.39, 3.96, 34.07], [-10.76, 4.03, 34.08], [-10.77, 0.98, 32.98], [-7.36, 1.1, 32.9], [-7.41, 4.86, 31.82], [-10.76, 3.14, 31.86], [-7.41, 1.85, 31.62], [-10.76, 0.2, 31.7], [-9.6, 5.24, 31.67], [-8.57, 2.76, 31.61], [-6.25, 2.77, 31.52], [-11.92, 5.22, 31.67], [-7.44, 0.9, 30.51], [-10.78, 1.13, 30.59], [-4.06, 4.14, 50.61], [-0.72, 3.86, 50.61], [-0.71, 1.89, 49.3], [-4.07, 0.16, 49.3], [-0.71, 4.82, 49.52], [-4.07, 3.18, 49.52], [-2.91, 2.26, 49.56], [-1.88, 5.74, 49.56], [-12.96, 5.75, 49.58], [-5.22, 2.26, 49.58], [-0.7, 4.08, 48.23], [-4.07, 3.92, 48.23], [-4.07, 1.07, 47.08], [-0.7, 0.98, 47.08], [-0.71, 4.81, 45.91], [-4.06, 3.2, 45.91], [-0.71, 1.84, 45.88], [-4.06, 0.21, 45.88], [-2.89, 5.27, 45.91], [-1.88, 2.73, 45.91], [-12.94, 2.73, 45.88], [-5.23, 5.27, 45.88], [-0.72, 1.0, 44.68], [-4.05, 1.06, 44.69], [-4.05, 4.03, 43.54], [-0.72, 3.97, 43.54], [-0.71, 1.85, 42.34], [-4.05, 0.21, 42.34], [-0.71, 4.83, 42.34], [-4.06, 3.18, 42.34], [-2.89, 2.29, 42.34], [-1.88, 5.71, 42.34], [-12.94, 5.73, 42.34], [-5.23, 2.28, 42.35], [-0.72, 3.97, 41.15], [-4.05, 4.03, 41.15], [-4.05, 1.06, 40.0], [-0.72, 1.0, 40.0], [-0.71, 4.82, 38.81], [-4.05, 3.19, 38.81], [-0.71, 1.85, 38.81], [-4.06, 0.2, 38.81], [-2.89, 5.27, 38.81], [-1.88, 2.74, 38.81], [-12.94, 2.75, 38.81], [-5.23, 5.25, 38.81], [-0.72, 1.0, 37.61], [-4.05, 1.06, 37.61], [-4.05, 4.03, 36.47], [-0.72, 3.97, 36.47], [-0.71, 1.84, 35.25], [-4.06, 0.22, 35.24], [-0.71, 4.82, 35.27], [-4.06, 3.18, 35.27], [-2.89, 2.29, 35.26], [-1.88, 5.72, 35.26], [-12.94, 5.71, 35.26], [-5.23, 2.29, 35.27], [-0.72, 3.97, 34.07], [-4.06, 4.04, 34.07], [-4.05, 0.99, 32.93], [-0.77, 1.08, 32.94], [-0.71, 4.85, 31.81], [-4.06, 3.16, 31.83], [-0.71, 1.84, 31.67], [-4.06, 0.21, 31.65], [-2.9, 5.24, 31.62], [-1.87, 2.77, 31.56], [-12.95, 2.76, 31.67], [-5.22, 5.25, 31.63], [-0.66, 0.9, 30.56], [-4.05, 1.14, 30.54]], "largest_force_eV_per_A": 0.074}, "notes_on_the_results": {"warnings": ["In the slab of CaSO₄, the elements' potentials have shifted from the bulk's by amounts that differ by 0.60 eV, and their mean places its edges."]}, "run_times": ["structure search with the learned potential PET-MAD and D3 (198 atoms): 551 s on 16 vCPUs (AMD EPYC).", "r²SCAN+rVV10 potentials and edges of a bulk crystal in our DFT code, 2 runs (3 to 12 atoms): 4 to 5 s each on 16 vCPUs (AMD EPYC).", "HSE06 band edges of a bulk crystal in our DFT code, 2 runs (3 to 12 atoms): 7 to 8 s each on 16 vCPUs (AMD EPYC).", "r²SCAN+rVV10 relaxation of a slab in our DFT code, 3 runs (54 to 198 atoms): 97 to 3,092 s each on 16 vCPUs (Intel Xeon).", "r²SCAN+rVV10 single point of a slab in our DFT code, 3 runs (54 to 198 atoms): 56 to 618 s each on 16 vCPUs (Intel Xeon)."]}